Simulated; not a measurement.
{"series": "Thermal ALD on Mo₃Si(110) from MoF6", "what_changes": "the co-reactant", "about": "These values are gathered from the members' own records, and the series may have further members that aren't given here. A pair of members is compared in the methods that have both. The methods disagree on it if two put it in opposite orders, each by more than any stated margin, and it's otherwise too close to tell if one is within that margin. Signs are counted likewise. A percentage is null where the mean size is within the margin. Agreement between methods doesn't show that they're right.", "quantities": [{"quantity": "the width of the film's window of self-limited growth up to 400 °C, in K (25 for each temperature in it)", "methods_and_checks": ["Our own mean-field simulations of thermal ALD on one face of the film, every 25 °C from 50 to 650 °C, with rate constants from plane-wave DFT: rev-vdW-DF2's structures and vibrations, and each functional's single points. Doses are 10 Pa of the precursor for 2 s and 100 Pa of each co-reactant for 10 s. optB88-vdW is close kin to rev-vdW-DF2, and RPBE has no dispersion, which can give a molecule a false barrier to landing. The model has only the film's own surface and buries free carbon only where a quantity says so, so it can miss the decomposition that ends a real window. It assumes that by-products never return, so that an uphill cycle can run, that a dose of Si or B limits itself, and that just one layer of a compound film can react in a cycle, and mixes freely. It also assumes that H and a co-reactant's own species don't crowd the precursor's, though in DFT's layers they do. Many windows rest on that, so a note gives rev-vdW-DF2's value with shared crowding where it differs. Each cycle has its own list of steps, whose choice can change a carbon-bearing precursor's growth hundreds of times, and decide whether there is any. A full layer can jam, since a step's products need their whole size in it, which can give a false lack of growth. Growth can be very sensitive to those sizes: making one residue 7% smaller cut one cycle's a hundredfold, and giving fragments that differ only in H their own sizes, in place of one, moved some onsets by over 200 K, in several functionals alike. Growth counts as the film's where it's near its composition, the precursor doesn't go on depositing with its residues, and no one foreign solid stays favoured, with over one atom a nm² of its foreign elements on the face, through all the doses (in unlimited growth, the precursor's) of the last cycle, or of most of the last ones where they swing. One usually is after some dose, so a real film may be impure. Growth doesn't count as self-limited where a longer dose of the precursor, or of a co-reactant with Al or Zn, was found to raise the deposit steeply, to several layers. All four functionals put every checked deposition from a halide, a carbonyl or RuO4 too far uphill, by about half of its enthalpy's mean size, so a lack of growth, or etching, may be false even where they agree. This model missed our pass mark against published processes (70% of each outcome right, and temperatures within 50 K, better than guessing their median and 75% in order). So did an earlier version, whose cases guided its changes. It ran at its own doses, on flat faces, and is fitted to no case, but wasn't built blind to any. Growth counted, self-limited or not, at any temperature that the paper tried, unless one foreign solid stayed favoured. The figures are rev-vdW-DF2's. Its new cases are too few for a pass. Of 6 processes that grew the metal, it grew it in 3, but all of those are just old cases with one more dose. In 6 that grew an oxide or a nitride, it grew no metal, but nothing else either. For 7 precursors, its temperatures of decomposition were a mean 219 K from the published ones (42% of the absolute temperature; +162 K with its sign), or 120 K (23%; +40 K) if their carbon can become graphite, against 85 K for guessing their median. Many of the published ones are only upper bounds, and one is disputed. On the old cases, which are no test of the changes, it grew the metal in 19 of the 24 that did (RPBE in 4, and rev-vdW-DF2 in 2 if every adsorbate crowds every other), and wrongly in 3 of the 11 that didn't. It was off by 78 K (16%; +58 K) in 18 lowest reported temperatures of growth, against 47 K for guessing, and by 267 K (50%; +255 K) in 8 of decomposition, or 126 K (24%; +37 K) with graphite, against 86 K. Temperatures outside 50 to 650 °C count as those ends, and without graphite 9 of the 15 precursors didn't decompose below 650 °C. Most of the processes that grew the metal burn the ligands of Ru, Rh or Ir, and none confirms the model's growth from a chloride, or of a silicide or an aluminide. The model also missed our pass mark on published processes for Co, Cu, Ni, Pt, W and four nitrides, with no silicide or aluminide among them. They were listed beforehand, but the model was then changed after runs on closely related cycles, and a few weren't calculated. In rev-vdW-DF2 it grew the metal in 13 of 15 that did (7 if every adsorbate crowds every other, and 4 in RPBE), though two of those were only a Cu precursor's own decomposition. The count stayed at 13 until more of nitrogen's steps were added, which made it 14, but that came after these results had been seen, so the gain is no test. It grew the metal in just 2 of 12 more that had been set aside as poorer tests. It grew a conducting nitride in 2 of 10 that did, and only from 450 °C. Of 28 that gave an oxide, another nitride or nothing, it wrongly grew the conductor in 11 (4 with that crowding), and nothing in 14. With O₂ or O₃ as the only co-reactant, all 12 processes of Co, Cu, Ni and W really gave oxides, but it gave the metal in 7. It was off by a mean 122 K (23% of the absolute temperature; +89 K with its sign) in 11 lowest reported temperatures of growth, most of all on the nitrides, against 79 K for guessing their median. In 11 temperatures of decomposition, many only bounds and none on Cu or Ni, it was off by 264 K (51%; +264 K), or 135 K (26%; +84 K) with graphite, against 66 K. Those figures count as 650 °C the 2 that didn't grow below that, and the 7 that didn't decompose (1 with graphite)."], "members": [{"member": "Si2Cl6 and then H2", "note": "MoF4 leaves as fast as its vapour pressure in the model allows at 200 °C in r²SCAN+rVV10. That rate is an upper bound, and the pressure can be several powers of ten off, so any etching, onset or end of growth there is unsure. Near or below the simulated amounts of F*, DFT's layers rebuild the face or react, so their saturation is unsure, and a real face may go on reacting.", "rev-vdW-DF2": 0.0, "r²SCAN+rVV10": 0.0, "optB88-vdW": 0.0, "RPBE": 0.0}, {"member": "Si2H6", "note": "MoF4 leaves as fast as its vapour pressure in the model allows at 225 °C in r²SCAN+rVV10. That rate is an upper bound, and the pressure can be several powers of ten off, so any etching, onset or end of growth there is unsure. In rev-vdW-DF2 at 175 to 400 °C a dose converts or removes nearly all of the main solid in the one layer within reach, so with a deeper reach it might go on. Near or below the simulated amounts of F*, DFT's layers rebuild the face or react, so their saturation is unsure, and a real face may go on reacting.", "rev-vdW-DF2": 0.0, "r²SCAN+rVV10": 0.0, "optB88-vdW": 0.0, "RPBE": 0.0}, {"member": "Si3H8", "note": "MoF4 leaves as fast as its vapour pressure in the model allows at 225 °C in r²SCAN+rVV10. That rate is an upper bound, and the pressure can be several powers of ten off, so any etching, onset or end of growth there is unsure. In rev-vdW-DF2 at 175 to 400 °C a dose converts or removes nearly all of the main solid in the one layer within reach, so with a deeper reach it might go on. Near or below the simulated amounts of F*, DFT's layers rebuild the face or react, so their saturation is unsure, and a real face may go on reacting.", "rev-vdW-DF2": 0.0, "r²SCAN+rVV10": 0.0, "optB88-vdW": 0.0, "RPBE": 0.0}, {"member": "SiCl4 and then H2", "note": "Near or below the simulated amounts of F*, DFT's layers rebuild the face or react, so their saturation is unsure, and a real face may go on reacting.", "rev-vdW-DF2": 0.0, "r²SCAN+rVV10": 0.0, "optB88-vdW": 0.0, "RPBE": 0.0}, {"member": "SiH2Cl2", "note": "MoF4 leaves as fast as its vapour pressure in the model allows at 200 to 225 °C in r²SCAN+rVV10. That rate is an upper bound, and the pressure can be several powers of ten off, so any etching, onset or end of growth there is unsure. In rev-vdW-DF2 at 175 to 400 °C a dose converts or removes nearly all of the main solid in the one layer within reach, so with a deeper reach it might go on. Near or below the simulated amounts of F*, DFT's layers rebuild the face or react, so their saturation is unsure, and a real face may go on reacting.", "rev-vdW-DF2": 0.0, "r²SCAN+rVV10": 0.0, "optB88-vdW": 0.0, "RPBE": 0.0}, {"member": "SiH2I2", "note": "MoF4 leaves as fast as its vapour pressure in the model allows at 225 °C in r²SCAN+rVV10. That rate is an upper bound, and the pressure can be several powers of ten off, so any etching, onset or end of growth there is unsure. In rev-vdW-DF2 at 175 to 400 °C a dose converts or removes nearly all of the main solid in the one layer within reach, so with a deeper reach it might go on. Near or below the simulated amounts of F*, DFT's layers rebuild the face or react, so their saturation is unsure, and a real face may go on reacting.", "rev-vdW-DF2": 0.0, "r²SCAN+rVV10": 0.0, "optB88-vdW": 0.0, "RPBE": 0.0}, {"member": "SiH3CH3", "note": "With shared crowding, 25 K. Near or below the simulated amounts of F*, DFT's layers rebuild the face or react, so their saturation is unsure, and a real face may go on reacting.", "rev-vdW-DF2": 0.0, "r²SCAN+rVV10": 0.0, "optB88-vdW": 0.0, "RPBE": 0.0}, {"member": "SiH3Cl", "note": "MoF4 leaves as fast as its vapour pressure in the model allows at 225 °C in r²SCAN+rVV10. That rate is an upper bound, and the pressure can be several powers of ten off, so any etching, onset or end of growth there is unsure. In rev-vdW-DF2 at 175 to 400 °C a dose converts or removes nearly all of the main solid in the one layer within reach, so with a deeper reach it might go on. Near or below the simulated amounts of F*, DFT's layers rebuild the face or react, so their saturation is unsure, and a real face may go on reacting.", "rev-vdW-DF2": 0.0, "r²SCAN+rVV10": 0.0, "optB88-vdW": 0.0, "RPBE": 0.0}, {"member": "SiH3N(CH3)2", "note": "In rev-vdW-DF2 at 225 to 400 °C a dose converts or removes nearly all of the main solid in the one layer within reach, so with a deeper reach it might go on. Near or below the simulated amounts of F*, DFT's layers rebuild the face or react, so their saturation is unsure, and a real face may go on reacting.", "rev-vdW-DF2": 0.0, "r²SCAN+rVV10": 0.0, "optB88-vdW": 0.0, "RPBE": 0.0}, {"member": "SiH4", "note": "MoF4 leaves as fast as its vapour pressure in the model allows at 225 °C in r²SCAN+rVV10. That rate is an upper bound, and the pressure can be several powers of ten off, so any etching, onset or end of growth there is unsure. In rev-vdW-DF2 at 175 to 400 °C a dose converts or removes nearly all of the main solid in the one layer within reach, so with a deeper reach it might go on. Near or below the simulated amounts of F*, DFT's layers rebuild the face or react, so their saturation is unsure, and a real face may go on reacting.", "rev-vdW-DF2": 0.0, "r²SCAN+rVV10": 0.0, "optB88-vdW": 0.0, "RPBE": 0.0}, {"member": "SiH4 and then H2", "note": "MoF4 leaves as fast as its vapour pressure in the model allows at 225 °C in r²SCAN+rVV10. That rate is an upper bound, and the pressure can be several powers of ten off, so any etching, onset or end of growth there is unsure. In rev-vdW-DF2 at 175 to 400 °C a dose converts or removes nearly all of the main solid in the one layer within reach, so with a deeper reach it might go on. Near or below the simulated amounts of F*, DFT's layers rebuild the face or react, so their saturation is unsure, and a real face may go on reacting.", "rev-vdW-DF2": 0.0, "r²SCAN+rVV10": 0.0, "optB88-vdW": 0.0, "RPBE": 0.0}, {"member": "SiHCl3 and then H2", "note": "MoF4 leaves as fast as its vapour pressure in the model allows at 200 °C in r²SCAN+rVV10. That rate is an upper bound, and the pressure can be several powers of ten off, so any etching, onset or end of growth there is unsure. At 275 °C in r²SCAN+rVV10 the cycles don't settle, but swing, and their mean is given. Such swings need the model's uniform layer, and may not be real. In rev-vdW-DF2 at 325 to 400 °C a dose converts or removes nearly all of the main solid in the one layer within reach, so with a deeper reach it might go on. Near or below the simulated amounts of F*, DFT's layers rebuild the face or react, so their saturation is unsure, and a real face may go on reacting.", "rev-vdW-DF2": 0.0, "r²SCAN+rVV10": 0.0, "optB88-vdW": 0.0, "RPBE": 0.0}], "agreement": {"margin": 25.0, "all methods but RPBE": {"on_each_member's_sign": {"agree": 0, "disagree": 0, "too_close_to_tell": 12}, "on_each_pair's_order": {"agree": 0, "disagree": 0, "too_close_to_tell": 66}}, "all methods": {"on_each_member's_sign": {"agree": 0, "disagree": 0, "too_close_to_tell": 12}, "on_each_pair's_order": {"agree": 0, "disagree": 0, "too_close_to_tell": 66}}, "r²SCAN+rVV10 against rev-vdW-DF2": {"on_each_member's_sign": {"agree": 0, "disagree": 0, "too_close_to_tell": 12}, "on_each_pair's_order": {"agree": 0, "disagree": 0, "too_close_to_tell": 66}, "mean_difference": 0.0, "mean_absolute_difference_as_percent_of_the_mean_size": null, "mean_absolute_difference_in_changes_between_members_as_percent_of_their_mean_size": null}, "optB88-vdW against rev-vdW-DF2": {"on_each_member's_sign": {"agree": 0, "disagree": 0, "too_close_to_tell": 12}, "on_each_pair's_order": {"agree": 0, "disagree": 0, "too_close_to_tell": 66}, "mean_difference": 0.0, "mean_absolute_difference_as_percent_of_the_mean_size": null, "mean_absolute_difference_in_changes_between_members_as_percent_of_their_mean_size": null}, "RPBE against rev-vdW-DF2": {"on_each_member's_sign": {"agree": 0, "disagree": 0, "too_close_to_tell": 12}, "on_each_pair's_order": {"agree": 0, "disagree": 0, "too_close_to_tell": 66}, "mean_difference": 0.0, "mean_absolute_difference_as_percent_of_the_mean_size": null, "mean_absolute_difference_in_changes_between_members_as_percent_of_their_mean_size": null}}}]}